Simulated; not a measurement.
{"material": "Pnma GeS(100) on P2₁/c La₂SiO₅(010)", "family": "junctions of semiconductors and insulators", "design": {"substrate": "La2SiO5", "film": "GeS", "fit": 1}, "method": "One abrupt interface between two stoichiometric slabs in vacuum, at 0 K, with the film strained to the substrate. Indices are on the axes of each space group's standard setting. Each crystal was relaxed beforehand in r²SCAN+rVV10 in VASP. The learned potential PET-MAD ranked its faces and endings, and with D3 chose the arrangement, and but for magnetic metals and some other magnets set the film's thinning and inner displacements and each slab's far face, which DFT holds as they are. r²SCAN+rVV10 in our DFT code (PAW, 480 eV, dipole correction) relaxed up to 6 Å on each side of the interface, and the same atoms of each slab alone, for up to three pairs of endings. The values are those of the pair with the highest work of separation less the cost of its two cuts, which is the potential's less what the bare slabs gain in DFT. Band edges are those of the unstrained bulk crystals in HSE06, plus any spin–orbit shift from r²SCAN in VASP, lined up by the atoms' potentials in each slab's middle, and followed to the interface along any field there.", "check_against_measurements": {"summary": "The valence offsets were compared with published measurements on 103 pairs, whatever face was measured, and the conduction offsets on 40, many of them derived from measured gaps. They were 0.91 and 0.93 eV off (root mean square). Half of the valence offsets were within 0.38 eV, but 19 missed by over 1 eV, and the worst by 3.9 eV. Sorted afterwards, those with a face that is said to be made neutral by a partly filled plane, or with a warning of a field, did no better than predicting no change, and those with a gap of over 6 eV were about 1.2 eV off. The work and the dipole are unchecked. About a fifth of the library was added after this comparison: most of its magnets, ordered alloys and semimetals, every crystal of over 24 atoms, and those with Pr, Nd or a noble gas.", "properties": {"valence offset": {"bar": "missed, with a mean error in a change of 0.92 eV, against a bar of 0.35 and 1.76 for predicting no change", "least_change_taken_as_resolved": "0.95 eV"}, "conduction offset": {"bar": "missed, with a mean error in a change of 0.70 eV, against a bar of 0.35 and 1.42 for predicting no change", "least_change_taken_as_resolved": "0.95 eV"}}}, "warnings": ["Only those faces of La₂SiO₅ that have small cells were tried, so it may have one of lower energy.", "Nothing tests how far the two crystals would react in time, or whether this interface could be grown. Other faces, endings or oxygen contents can give very different values."], "substrate": {"formula": "La2SiO5", "space_group": "P2_1/c", "lattice_lengths_A": [9.279, 7.502, 7.012], "face": "(010)", "cells_in_the_ending": 1, "outer_planes_before_relaxing": "O, La₂O₂ at 0.8 Å, SiO at 1.3 Å, O at 1.6 Å", "on_the_relaxed_bare_face": "each element's outermost atom lies at a depth of 0.0 Å for O, 0.9 Å for La and 1.2 Å for Si", "hse06_gap_eV": 6.24, "r2scan_rvv10_gap_without_spin_orbit_coupling_eV": 5.07, "spin_orbit_coupling_included": true, "bare_ionisation_energy_eV": 6.88, "bare_electron_affinity_eV": 0.64}, "film": {"formula": "GeS", "space_group": "Pnma", "lattice_lengths_A": [10.519, 3.602, 4.409], "face": "(100)", "cells_in_the_ending": 1, "outer_planes_before_relaxing": "GeS, GeS at 2.5 Å", "on_the_relaxed_bare_face": "each element's outermost atom lies at a depth of 0.0 Å for Ge and 0.3 Å for S", "note": "The lattice lengths are the unstrained crystal's, and the bare levels the strained film's.", "hse06_gap_eV": 1.69, "r2scan_rvv10_gap_without_spin_orbit_coupling_eV": 1.3, "spin_orbit_coupling_included": true, "bare_ionisation_energy_eV": 5.12, "bare_electron_affinity_eV": 3.43}, "fit": "4 cells of GeS(100) on 1 of La₂SiO₅(010), with [010] along [001], in 61.7 Å² and 160 atoms; the film is strained by +1.9% and −4.7% in the plane and +0.8% along its normal", "values": {"valence_offset_eV": 2.3, "conduction_offset_eV": -2.25, "work_of_separation_J_per_m2": 0.64, "shortest_distance_across_A": 1.91, "interface_dipole_eV": 0.54, "alignment": "straddling (type I), with the lower conduction edge in GeS and the higher valence edge in GeS"}, "standard_errors": {}, "definitions": {"valence_offset_eV": "The film's valence edge less the substrate's.", "conduction_offset_eV": "The film's conduction edge less the substrate's.", "work_of_separation_J_per_m2": "The energy to part the interface into two relaxed slabs, with the film still strained.", "shortest_distance_across_A": "The shortest distance between an atom of the substrate and one of the film.", "interface_dipole_eV": "How far joining raises the film's levels against the substrate's, from where a common vacuum level puts them."}, "search": ["the learned potential PET-MAD, with D3's dispersion, relaxed 32 placings, and has a work of separation of 0.66 J/m² for this one", "La₂SiO₅ ends, before relaxing and in one cell of its face, in O, La₂O₂ at 0.8 Å, SiO at 1.3 Å, O at 1.6 Å", "GeS ends, before relaxing and in one cell of its face, in GeS, GeS at 2.5 Å"], "other_endings": [], "bonding": "shortest distance across 1.91 Å (Ge–O, the film's atom first); contacts within 1.17 times their covalent radii and 0.7 Å of both atoms' shortest: Ge–O 1.6 per nm² at 1.91 Å, S–La 3.2 per nm² at 3.28–3.31 Å, Ge–La 4.9 per nm² at 3.52–3.74 Å", "structure": {"cell_A": [[7.012, 0.0, 0.0], [-2.962, 8.794, 0.0], [0.0, 0.0, 60.48]], "symbols": "O La O O La Si O O O O Si La O O La O O La O O La Si O O O O Si La O O La O O La O O La Si O O O O Si La O O La O O La O O La Si O O O O Si La O O La O O La O O La Si O O O O Si La O O La O Ge S S Ge Ge S S Ge Ge S S Ge Ge S S Ge Ge S S Ge Ge S S Ge Ge S S Ge Ge S S Ge Ge S S Ge Ge S S Ge Ge S S Ge Ge S S Ge Ge S S Ge Ge S S Ge Ge S S Ge Ge S S Ge Ge S S Ge Ge S S Ge Ge S S Ge Ge S S Ge", "substrate_atoms": 80, "positions_from_the_learned_potential_A": [[-0.28, 3.74, 7.88], [0.92, 5.48, 8.93], [-0.18, 1.08, 8.67], [1.03, 7.81, 8.68], [-1.1, 8.63, 8.73], [-0.38, 2.65, 9.04], [-1.25, 6.3, 9.12], [3.27, 5.42, 9.47], [0.81, 3.13, 10.1], [5.29, 2.62, 10.04], [4.55, 6.11, 10.19], [5.16, 0.14, 10.36], [2.8, 0.94, 10.48], [4.35, 7.7, 10.6], [3.1, 3.39, 10.88], [4.91, 5.21, 11.49], [1.33, 5.25, 11.52], [-0.47, 3.4, 12.24], [0.95, 7.77, 12.38], [6.35, 1.0, 12.4], [1.57, 0.08, 12.43], [1.12, 6.2, 12.8], [1.72, 2.57, 12.86], [4.19, 3.19, 13.12], [-0.13, 5.59, 13.66], [2.35, 6.22, 13.91], [2.91, 2.63, 13.96], [2.44, 8.69, 14.31], [-2.3, 7.8, 14.33], [3.11, 1.05, 14.37], [4.55, 5.37, 14.53], [2.68, 3.58, 15.23], [-0.83, 3.58, 15.27], [1.04, 5.37, 15.98], [6.62, 1.05, 16.14], [1.2, 7.8, 16.18], [-1.06, 8.69, 16.19], [-0.59, 2.63, 16.55], [-1.16, 6.22, 16.6], [3.38, 5.59, 16.85], [0.67, 3.2, 17.41], [5.21, 2.58, 17.66], [4.64, 6.17, 17.71], [5.11, 0.1, 18.06], [2.85, 0.99, 18.08], [-2.57, 7.74, 18.12], [3.01, 3.42, 18.28], [4.88, 5.21, 18.99], [1.37, 5.21, 19.02], [-0.5, 3.42, 19.73], [0.94, 7.74, 19.89], [6.35, 0.99, 19.93], [1.61, 0.1, 19.95], [1.13, 6.17, 20.3], [1.7, 2.58, 20.35], [4.18, 3.2, 20.6], [-0.14, 5.6, 21.14], [2.33, 6.23, 21.41], [2.92, 2.61, 21.46], [2.47, 8.74, 21.88], [-2.32, 7.81, 21.85], [3.11, 1.04, 21.87], [4.53, 5.38, 22.0], [2.68, 3.57, 22.71], [-0.84, 3.62, 22.82], [0.99, 5.37, 23.39], [-0.33, 1.14, 23.71], [1.27, 7.85, 23.8], [-1.08, 8.73, 23.83], [-0.53, 2.72, 24.13], [-1.24, 6.22, 24.07], [3.26, 5.52, 24.32], [0.78, 3.39, 24.85], [5.23, 2.59, 25.17], [4.5, 6.22, 25.11], [5.14, 0.2, 25.6], [2.97, 1.06, 25.53], [4.25, 7.77, 25.47], [3.05, 3.3, 25.7], [4.69, 5.27, 26.41], [-0.35, 8.57, 52.6], [1.38, 6.97, 52.26], [2.72, 0.36, 50.24], [4.51, 1.96, 49.92], [-0.46, 7.35, 47.18], [4.3, 0.17, 46.89], [2.68, 2.37, 44.8], [4.4, 0.75, 44.51], [-0.4, 8.5, 41.87], [1.31, 6.89, 41.58], [2.65, 0.29, 39.5], [4.44, 1.9, 39.2], [-0.46, 7.35, 36.58], [4.3, 0.17, 36.29], [2.68, 2.37, 34.2], [4.4, 0.75, 33.91], [-0.39, 8.46, 31.24], [1.35, 6.85, 30.8], [2.72, 0.28, 28.85], [4.44, 1.93, 28.58], [-0.62, 4.18, 52.6], [1.11, 2.57, 52.26], [-0.51, 4.76, 50.24], [1.27, 6.36, 49.92], [-0.73, 2.95, 47.18], [1.06, 4.56, 46.89], [-0.55, 6.76, 44.8], [1.16, 5.15, 44.51], [-0.68, 4.1, 41.87], [1.04, 2.49, 41.58], [-0.58, 4.69, 39.5], [1.21, 6.3, 39.2], [-0.73, 2.95, 36.58], [1.06, 4.56, 36.29], [-0.55, 6.76, 34.2], [1.16, 5.15, 33.91], [-0.62, 4.16, 31.11], [1.07, 2.48, 30.79], [-0.52, 4.64, 28.75], [1.21, 6.29, 28.48], [3.16, 8.57, 52.6], [-2.13, 6.97, 52.26], [6.22, 0.36, 50.24], [1.0, 1.96, 49.92], [3.05, 7.35, 47.18], [0.79, 0.17, 46.89], [6.19, 2.37, 44.8], [0.89, 0.75, 44.51], [3.1, 8.5, 41.87], [-2.2, 6.89, 41.58], [6.16, 0.29, 39.5], [0.94, 1.9, 39.2], [3.05, 7.35, 36.58], [0.79, 0.17, 36.29], [6.19, 2.37, 34.2], [0.89, 0.75, 33.91], [3.17, 8.43, 31.19], [-2.15, 6.91, 31.0], [6.22, 0.38, 28.68], [1.06, 1.91, 28.45], [2.88, 4.18, 52.6], [4.61, 2.57, 52.26], [2.99, 4.76, 50.24], [4.78, 6.36, 49.92], [2.78, 2.95, 47.18], [4.57, 4.56, 46.89], [2.95, 6.76, 44.8], [4.67, 5.15, 44.51], [2.83, 4.1, 41.87], [4.54, 2.49, 41.58], [2.93, 4.69, 39.5], [4.71, 6.3, 39.2], [2.78, 2.95, 36.58], [4.57, 4.56, 36.29], [2.95, 6.76, 34.2], [4.67, 5.15, 33.91], [2.85, 4.11, 31.13], [4.6, 2.53, 30.84], [2.93, 4.68, 28.74], [4.77, 6.2, 28.1]], "relaxed_positions_A": [[-0.28, 3.74, 7.88], [0.92, 5.48, 8.93], [-0.18, 1.08, 8.67], [1.03, 7.81, 8.68], [-1.1, 8.63, 8.73], [-0.38, 2.65, 9.04], [-1.25, 6.3, 9.12], [3.27, 5.42, 9.47], [0.81, 3.13, 10.1], [5.29, 2.62, 10.04], [4.55, 6.11, 10.19], [5.16, 0.14, 10.36], [2.8, 0.94, 10.48], [4.35, 7.7, 10.6], [3.1, 3.39, 10.88], [4.91, 5.21, 11.49], [1.33, 5.25, 11.52], [-0.47, 3.4, 12.24], [0.95, 7.77, 12.38], [6.35, 1.0, 12.4], [1.57, 0.08, 12.43], [1.12, 6.2, 12.8], [1.72, 2.57, 12.86], [4.19, 3.19, 13.12], [-0.13, 5.59, 13.66], [2.35, 6.22, 13.91], [2.91, 2.63, 13.96], [2.44, 8.69, 14.31], [-2.3, 7.8, 14.33], [3.11, 1.05, 14.37], [4.55, 5.37, 14.53], [2.68, 3.58, 15.23], [-0.83, 3.58, 15.27], [1.04, 5.37, 15.98], [6.62, 1.05, 16.14], [1.2, 7.8, 16.18], [-1.06, 8.69, 16.19], [-0.59, 2.63, 16.55], [-1.16, 6.22, 16.6], [3.38, 5.59, 16.85], [0.67, 3.2, 17.41], [5.21, 2.58, 17.66], [4.64, 6.17, 17.71], [5.11, 0.1, 18.06], [2.85, 0.99, 18.08], [-2.57, 7.74, 18.12], [3.01, 3.42, 18.28], [4.88, 5.21, 18.99], [1.37, 5.21, 19.02], [-0.5, 3.42, 19.73], [0.94, 7.74, 19.89], [6.35, 0.99, 19.93], [1.61, 0.1, 19.95], [1.13, 6.17, 20.3], [1.7, 2.58, 20.35], [4.18, 3.2, 20.6], [-0.14, 5.6, 21.14], [2.33, 6.23, 21.42], [2.92, 2.61, 21.46], [2.47, 8.73, 21.86], [-2.32, 7.82, 21.85], [3.11, 1.04, 21.89], [4.52, 5.37, 22.01], [2.7, 3.57, 22.72], [-0.83, 3.62, 22.8], [0.99, 5.37, 23.38], [-0.33, 1.14, 23.7], [1.26, 7.84, 23.81], [-1.09, 8.72, 23.83], [-0.54, 2.73, 24.12], [-1.24, 6.22, 24.1], [3.26, 5.53, 24.32], [0.77, 3.4, 24.85], [5.23, 2.6, 25.16], [4.49, 6.22, 25.12], [5.14, 0.21, 25.59], [2.97, 1.07, 25.52], [4.24, 7.77, 25.5], [3.05, 3.3, 25.67], [4.68, 5.27, 26.43], [-0.38, 8.65, 52.51], [1.35, 7.04, 52.17], [2.69, 0.43, 50.15], [4.48, 2.04, 49.83], [-0.49, 7.42, 47.09], [4.27, 0.24, 46.8], [2.65, 2.44, 44.71], [4.37, 0.83, 44.42], [-0.43, 8.57, 41.78], [1.28, 6.96, 41.49], [2.62, 0.37, 39.41], [4.41, 1.98, 39.11], [-0.49, 7.42, 36.49], [4.27, 0.24, 36.2], [2.65, 2.44, 34.11], [4.37, 0.83, 33.82], [-0.41, 8.4, 31.25], [1.33, 6.8, 30.78], [2.69, 0.23, 28.87], [4.41, 1.86, 28.61], [-0.65, 4.25, 52.51], [1.07, 2.64, 52.17], [-0.55, 4.83, 50.15], [1.24, 6.44, 49.83], [-0.76, 3.02, 47.09], [1.03, 4.64, 46.8], [-0.58, 6.84, 44.71], [1.13, 5.22, 44.42], [-0.71, 4.18, 41.78], [1.01, 2.56, 41.49], [-0.61, 4.76, 39.41], [1.18, 6.37, 39.11], [-0.76, 3.02, 36.49], [1.03, 4.64, 36.2], [-0.58, 6.84, 34.11], [1.13, 5.22, 33.82], [-0.65, 4.12, 31.1], [1.04, 2.44, 30.79], [-0.54, 4.59, 28.74], [1.18, 6.21, 28.46], [3.13, 8.65, 52.51], [-2.16, 7.04, 52.17], [6.19, 0.43, 50.15], [0.97, 2.04, 49.83], [3.02, 7.42, 47.09], [0.76, 0.24, 46.8], [6.16, 2.44, 44.71], [0.86, 0.83, 44.42], [3.07, 8.57, 41.78], [-2.23, 6.96, 41.49], [6.13, 0.37, 39.41], [0.9, 1.98, 39.11], [3.02, 7.42, 36.49], [0.76, 0.24, 36.2], [6.16, 2.44, 34.11], [0.86, 0.83, 33.82], [3.14, 8.38, 31.18], [-2.17, 6.85, 31.01], [6.18, 0.3, 28.7], [1.01, 1.84, 28.44], [2.85, 4.25, 52.51], [4.58, 2.64, 52.17], [2.96, 4.83, 50.15], [4.75, 6.44, 49.83], [2.75, 3.02, 47.09], [4.54, 4.64, 46.8], [2.92, 6.84, 44.71], [4.64, 5.22, 44.42], [2.8, 4.18, 41.78], [4.51, 2.56, 41.49], [2.89, 4.76, 39.41], [4.68, 6.37, 39.11], [2.75, 3.02, 36.49], [4.54, 4.64, 36.2], [2.92, 6.84, 34.11], [4.64, 5.22, 33.82], [2.81, 4.06, 31.11], [4.58, 2.49, 30.87], [2.89, 4.6, 28.72], [4.73, 6.14, 28.12]], "largest_force_eV_per_A": 0.062}, "run_times": ["structure search with the learned potential PET-MAD and D3 (160 atoms): 348 s on 16 vCPUs (AMD EPYC).", "r²SCAN+rVV10 potentials and edges of a bulk crystal in our DFT code, 2 runs (8 to 32 atoms): 6 to 19 s each on 16 vCPUs (Intel Xeon).", "HSE06 band edges of a bulk crystal in our DFT code (32 atoms): 12 s on 60 vCPUs (AMD EPYC).", "HSE06 band edges of a bulk crystal in our DFT code (8 atoms): 6 s on 16 vCPUs (AMD EPYC).", "r²SCAN+rVV10 relaxation of a slab in our DFT code, 3 runs (80 to 160 atoms): 83 to 1,235 s each on 16 vCPUs (AMD EPYC).", "r²SCAN+rVV10 single point of a slab in our DFT code, 3 runs (80 to 160 atoms): 54 to 374 s each on 16 vCPUs (AMD EPYC, Intel Xeon)."]}